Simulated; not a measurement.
{"series": "Adsorption of WF6 on monoclinic HfO₂(001)", "what_changes": "how the surface is ended", "about": "These values are gathered from the members' own records, and the series may have further members that aren't given here. A pair of members is compared in the methods that have both. The methods disagree on it if two put it in opposite orders, each by more than any stated margin, and it's otherwise too close to tell if one is within that margin. Signs are counted likewise. A percentage is null where the mean size is within the margin. Agreement between methods doesn't show that they're right.", "quantities": [{"quantity": "adsorption energy, in eV", "methods_and_checks": ["Plane-wave PAW DFT, with one adsorbate in a periodic slab's cell. A learned potential proposed the poses, r²SCAN+rVV10 relaxed the best, and the other functionals took its lowest structure, which they relaxed again on metals and left as it was elsewhere, so another form may be lower in them. Each value is for the lowest structure found in which the adsorbate stays whole, counted from the clean slab and the free adsorbate, and is negative for binding. A member that reacted in every start, or in effect in its lowest structure, is missing. Reactions weren't searched for and no barrier was calculated, so a member with no remark on a lower product may be only metastable too. Members can also differ in their cell, as each one's coverage shows, and unlike surfaces in their slab's thickness and in how fully they're ended."], "members": [{"member": "bare monoclinic HfO₂(001)", "note": "0.9 per nm²; W bonded to the surface's O at 1.72 Å, with 1 Hf–O bond of the slab opened, reaching below the outermost atoms; counted from a metastable form of the clean slab; the search also met a lower product of a reaction, at -4.08 eV in r²SCAN+rVV10; its class is unchecked against measurements", "r²SCAN+rVV10": -3.71, "rev-vdW-DF2": -2.87, "RPBE-D3": -2.17, "HSE06-D3": -3.5, "ωB97M-V": -3.79}, {"member": "fluorinated monoclinic HfO₂(001), with 7.6 bridging F per nm²", "note": "0.9 per nm²; W bonded to the surface's O at 1.88 Å; counted from a metastable form of the clean slab; its class is unchecked against measurements", "r²SCAN+rVV10": -1.55, "rev-vdW-DF2": -0.94, "RPBE-D3": -0.32, "HSE06-D3": -1.3, "ωB97M-V": -1.61}, {"member": "aminated monoclinic HfO₂(001), with 3.8 bridging NH₂ and 3.8 bridging OH per nm²", "note": "0.9 per nm²; W bonded to the surface's O at 1.89 Å, hydrogen-bonded; counted from a metastable form of the clean slab; the search also met a lower product of a reaction, at -2.06 eV in r²SCAN+rVV10; its class is unchecked against measurements", "r²SCAN+rVV10": -1.41, "rev-vdW-DF2": -0.85, "RPBE-D3": -0.51, "HSE06-D3": -1.29, "ωB97M-V": -1.42}, {"member": "hydroxylated monoclinic HfO₂(001), with 7.6 bridging OH per nm²", "note": "0.9 per nm²; W bonded to the surface's O at 1.92 Å, hydrogen-bonded; its class is unchecked against measurements", "r²SCAN+rVV10": -1.63, "rev-vdW-DF2": -1.1, "RPBE-D3": -0.71, "HSE06-D3": -1.57, "ωB97M-V": -1.65}], "agreement": {"margin": 0.05, "all methods": {"on_each_member's_sign": {"agree": 4, "disagree": 0}, "on_each_pair's_order": {"agree": 4, "disagree": 1, "too_close_to_tell": 1}}, "rev-vdW-DF2 against r²SCAN+rVV10": {"on_each_member's_sign": {"agree": 4, "disagree": 0}, "on_each_pair's_order": {"agree": 6, "disagree": 0}, "mean_difference": 0.635, "mean_absolute_difference_as_percent_of_the_mean_size": 30.6, "mean_absolute_difference_in_changes_between_members_as_percent_of_their_mean_size": 14.0}, "RPBE-D3 against r²SCAN+rVV10": {"on_each_member's_sign": {"agree": 4, "disagree": 0}, "on_each_pair's_order": {"agree": 5, "disagree": 1}, "mean_difference": 1.15, "mean_absolute_difference_as_percent_of_the_mean_size": 55.3, "mean_absolute_difference_in_changes_between_members_as_percent_of_their_mean_size": 31.9}, "HSE06-D3 against r²SCAN+rVV10": {"on_each_member's_sign": {"agree": 4, "disagree": 0}, "on_each_pair's_order": {"agree": 5, "disagree": 0, "too_close_to_tell": 1}, "mean_difference": 0.16, "mean_absolute_difference_as_percent_of_the_mean_size": 7.7, "mean_absolute_difference_in_changes_between_members_as_percent_of_their_mean_size": 9.5}, "ωB97M-V against r²SCAN+rVV10": {"on_each_member's_sign": {"agree": 4, "disagree": 0}, "on_each_pair's_order": {"agree": 5, "disagree": 0, "too_close_to_tell": 1}, "mean_difference": -0.0425, "mean_absolute_difference_as_percent_of_the_mean_size": 2.0, "mean_absolute_difference_in_changes_between_members_as_percent_of_their_mean_size": 3.6}}}]}